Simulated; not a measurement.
{"title": "Diffusion of Zn through RhSi, as an interstitial", "series": ["Guests in RhSi, between the sites", "Zn in silicides, between the sites"], "method": "Plane-wave PAW DFT in our DFT code, in a neutral periodic cell of the ideal crystal, of fixed size, at 0 K, with no zero-point energy or spin–orbit coupling. The learned potential PET-OMat-S 1.0 proposed starting structures, and gives none of the values. r²SCAN relaxed them with quicker settings: a 2×2×2 k-mesh, a smearing of 0.2 eV, coarser grids, larger cores for a host's late metals, and plane waves that fade out around 390 eV. r²SCAN's energies are single points at those structures, on a 6×6×5 mesh (interpolated from a coarser one) with that cutoff at 450 eV and a search for lower electronic and magnetic states, and are extrapolated from a smearing of 0.1 eV to none. PBEsol, RPBE and optB86b-vdW gave single points on the coarse mesh, with spin only where r²SCAN has moments and with those structures stretched to each one's own lattice, and take r²SCAN's correction for the mesh.", "search": "The potential found 18 forms and tried 60 paths between them. r²SCAN then made 19 relaxations, screened the saddles that could matter by single points, and made 6 climbing-image elastic bands, from bent starts. No saddle's vibrations were calculated. The search lets the guest push out a host atom that stays near, but adds no other defect to the ideal crystal. This is diffusion through the perfect lattice, while in a real film grain boundaries are often much faster.", "definitions": "The migration barrier is the highest saddle of the lowest path found on which the guest can travel without end, over the defect's lowest form. The highest saddle over the guest's own element is the solution energy plus the barrier. The guest comes from hexagonal close-packed Zn. A relaxation volume is by how much the defect would swell the crystal at a fixed shape (which the bulk modulus also assumes), and directions are on the conventional cell's three axes.", "known_errors": "Interstitials' barriers in compounds haven't been checked against measurements. In tests, a final mesh 1.6 times as dense moved 9 barriers by 0.01 eV on average (0.4% of their size, and 0.03 eV at most), and 21 vacancies' formation energies by 0.03 eV on average (1.4% of their size, and 0.13 eV at most). Cells of twice the size moved 14 barriers by 0.09 eV on average (3.0% of their size, and 0.39 eV at most), and 12 vacancies' formation energies by 0.07 eV on average (2.3% of their size, and 0.29 eV at most). VASP in our DFT code's place moved 7 barriers by 0.01 eV on average (0.3% of their size, and 0.02 eV at most), and 4 vacancies' formation energies by 0.01 eV on average (0.3% of their size, and 0.02 eV at most). The search can miss a lower path or form. Of 53 routes that a test searched again, twice as hard and with other potentials, 4 ended with a saddle or a resting form over 0.1 eV lower, and 2 with one that much higher, by up to 23% of the barrier. ", "host": {"name": "RhSi", "structure": "MnP type", "space_group": "Pnma (62)", "r²SCAN lattice constants, Å": [5.545, 3.092, 6.376], "r²SCAN bulk modulus, GPa": 218, "supercell": "96 sites, at least 11.26 Å from their images", "formation energy, eV per atom": {"r²SCAN": -0.85, "PBEsol": -0.88, "RPBE": -0.79, "optB86b-vdW": -0.78}, "r²SCAN mean Bader charges, e": {"Rh": -0.81, "Si": 0.81}, "r²SCAN chemical potentials, in eV from the pure elements'": {"Rh-rich": {"Rh": 0.0, "Si": -1.69}, "Si-rich": {"Rh": -1.69, "Si": 0.0}}}, "values": {"migration barrier, eV": {"r²SCAN": 0.32, "PBEsol": 0.31, "RPBE": 0.24, "optB86b-vdW": 0.31}, "solution energy, eV": {"r²SCAN": 2.47, "PBEsol": 2.63, "RPBE": 2.51, "optB86b-vdW": 2.48}, "highest saddle over the guest's own element, eV": {"r²SCAN": 2.79, "PBEsol": 2.94, "RPBE": 2.75, "optB86b-vdW": 2.79}, "directions": "That barrier is for travel along [0 1 0] or any equivalent.", "migration barrier within the (1 0 0) plane or any equivalent, eV": {"r²SCAN": 0.69, "PBEsol": 0.68, "RPBE": 0.6, "optB86b-vdW": 0.65}, "migration barrier in all three dimensions, eV": {"r²SCAN": 1.43, "PBEsol": 1.55, "RPBE": 1.3, "optB86b-vdW": 1.47}, "agreement": "r²SCAN, PBEsol, RPBE and optB86b-vdW put the migration barrier from 0.24 to 0.32 eV, a spread of 25% of r²SCAN's value."}, "rates": {"about": "Each is log₁₀ of a rate in s⁻¹, as ν exp(−E/kT) with that functional's energy. ν is 2.3 THz, the frequency in a sine-shaped well of the limiting hop's r²SCAN height, length and mass. That leaves out the entropy and the number of equivalent hops, which can add two or more decades, and an error of 0.1 eV is 0.75 decades at 400 °C. Where the barrier is under a few kT, this law doesn't hold.", "one interstitial's passages over the highest saddle": {"100 °C": {"r²SCAN": 8.0, "PBEsol": 8.2, "RPBE": 9.2, "optB86b-vdW": 8.1}, "400 °C": {"r²SCAN": 9.9, "PBEsol": 10.0, "RPBE": 10.6, "optB86b-vdW": 10.0}, "800 °C": {"r²SCAN": 10.8, "PBEsol": 10.9, "RPBE": 11.2, "optB86b-vdW": 10.9}}}, "the lowest form, in r²SCAN": {"form": "The guest lies off the sites, 1.87 Å from the nearest.", "guest's nearest atoms' distances, Å": {"Si": [2.22, 2.22, 2.34, 2.39], "Rh": [2.43, 2.43, 2.46, 2.46, 2.51, 2.76]}, "guest's Bader charge, e": 0.07, "guest's Bader volume, Å³": 9.4, "guest's moment, μB": 0.0, "relaxation volume, Å³": 15.5, "atoms around the guest (x y z from it, Å)": "Si 0.23 -1.85 -1.19; Si 0.23 1.86 -1.19; Si -0.60 0.00 2.26; Si 2.38 0.00 -0.22; Rh -1.57 -1.74 0.65; Rh -1.57 1.74 0.65; Rh 1.25 -1.72 1.24; Rh 1.25 1.72 1.24; Rh -1.57 0.00 -1.96; Rh 1.20 0.00 -2.48; Si -3.28 0.00 -0.26"}, "the highest saddle, in r²SCAN": {"on a hop in which": "an atom of Si moves 1.9 Å and the guest moves 1.77 Å", "guest's nearest atoms' distances, Å": {"Si": [2.37, 2.37, 2.56, 2.91, 3.06], "Rh": [2.37, 2.39, 2.47, 2.6, 3.01, 3.06]}, "guest's Bader charge, e": 0.34, "guest's Bader volume, Å³": 10.8, "guest's moment, μB": 0.0, "relaxation volume, Å³": 16.8, "atoms around the guest (x y z from it, Å)": "Si 0.10 0.79 2.23; Si -2.23 -0.76 -0.26; Rh 1.82 0.84 -1.26; Rh -1.13 0.85 -1.92; Rh 1.70 -0.90 1.56; Si -0.05 -2.51 0.48; Rh -1.12 -1.11 2.07; Si 0.66 -0.71 -2.74; Rh 1.70 -2.21 -1.14; Rh -1.08 -2.25 -1.76; Si -2.05 2.27 -0.18; Rh 1.66 2.41 1.51"}, "path": {"about": "Energies here are r²SCAN's with the quicker settings, over form A, which is the lowest with the final ones. These hops can be repeated without end, and each round advances the guest by 3.09 Å along [0 1 0] on average.", "forms": {"A": {"energy, eV": 0.0, "form": "The guest lies off the sites, 1.87 Å from the nearest."}, "B": {"energy, eV": 0.06, "form": "The guest is on a site of Si, 0.23 Å from its centre. An atom of Si lies off the sites, 2.26 Å from the guest."}}, "hops": [{"from": "A", "to": "B", "in which": "an atom of Si moves 1.9 Å and the guest moves 1.77 Å", "top, eV": 0.33}, {"from": "B", "to": "A", "in which": "an atom of Si moves 1.9 Å and the guest moves 1.77 Å", "top, eV": 0.33}]}, "run_times": ["r²SCAN relaxation of the perfect supercell, in our DFT code (96 atoms): 36 s on 16 vCPUs (AMD EPYC).", "r²SCAN single points at the full cutoff, on the fine mesh with a search for lower electronic states, and on the coarse mesh, in our DFT code, 7 runs (96 to 97 atoms): 26 to 65 s each on one H100.", "single points in PBEsol, RPBE, optB86b-vdW, in our DFT code, 2 runs (96 to 97 atoms): 8 to 27 s each on one H100.", "relaxations of a reference crystal or molecule in each functional, in our DFT code, 8 runs (1 to 8 atoms): 6 to 69 s each on 8 vCPUs (AMD EPYC).", "a search for forms and paths with the learned potential PET-OMat-S 1.0, which only proposes structures (97 atoms): 719 s on 8 vCPUs (AMD EPYC).", "a stretch of the search for the lowest path, which is many r²SCAN relaxations and elastic bands, in our DFT code (97 atoms): 159 s on one H100."]}